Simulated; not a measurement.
{"subject": "Diffusion of Ta along the (11-21)[1-100] symmetric tilt boundary of Ru (hcp)", "series": ["Solutes and the host's own atoms diffusing along the (11-21)[1-100] symmetric tilt boundary of Ru (hcp), in which the moving element changes", "Diffusion of Ta along grain boundaries of Ru (hcp), in which the boundary changes", "Diffusion of Ta along the (11-21)[1-100] symmetric tilt boundary of metals, in which the host changes"], "method": "Plane-wave PAW r²SCAN, at a cutoff of 450 eV, with no spin–orbit coupling, zero-point energy, tunnelling or entropy. The periodic cell has 160 sites and one defect, 9.4 Å from its images. Its size is fixed, as are the atoms at its second boundary, 12.9 Å away. The perfect crystal's cell has 96 sites, and meshes that are about as dense. A learned potential proposed the defect's forms and the hops between them, some of several atoms at once, within about 4.5 Å of the boundary. An optimiser of ours then relaxed on r²SCAN's forces the forms that might be lowest, and the forms and saddles of the lowest routes, aiming at 0.03 eV/Å, on 5 k-points and with a Gaussian smearing of 0.25 eV. Those runs had no spin. It passed by those of the host's hops that the potential, corrected by the case's DFT results, put about 0.3 eV or more under their route's top. Hops in which atoms pass from site to site in a ring round the cell were left out. Each relaxed hop was traced from end to end, in steps that move no atom by more than about 1 Å, so a short one may have no points but its ends and its top. No frequencies were calculated. Each energy is a single point on 29 k-points, with a search for lower electronic states, extrapolated from a smearing of 0.15 eV. There the program solves a few k-points and interpolates to the rest, and the search's trials take a coarser mesh. The other methods are such single points on r²SCAN's deciding structures, on 29 k-points, scaled to their own volume of Ru: PBEsol (360 eV, lengths × 0.9954) and RPBE (360 eV, lengths × 1.0116). Lengths, charges and moments are r²SCAN's. A route is a chain of hops that carries Ta on without end, at least partly along the named direction, and its migration barrier is its highest point over that defect's lowest form. A guest and its vacancy or extra atom travel together, within about half the cell's width, so routes on which they part are left out. Each activation energy counts from the lowest state in its own cell, so where the boundary binds the mover it can have a higher one than the crystal and still carry more. An activation energy adds the cost of forming that defect from the lowest state of Ta in the same cell, with the host's atoms taken from or given to the perfect crystal.", "known_errors": "In random cases without a gap, a second search, twice as hard and on another potential, changed the easiest direction's value by 0.03 eV on average (2% of the mean value), and by over 0.1 eV in 4 of 32, and the other direction's by 0.02 eV on average (1% of the mean value), and by over 0.1 eV in 3 of 32. In tests, mostly of metals' grain boundaries, a new search in a cell of about twice the area changed the easiest direction's value by 0.15 eV on average (8% of the mean value), and by over 0.1 eV in 7 of 12, and the other direction's by 0.13 eV on average (6% of the mean value), and by over 0.1 eV in 3 of 11. One ordered boundary or interface at 0 K isn't a real one, which is more disordered and has many routes.", "lab_check": "This sort missed its lab check, of activation energies in metals. Differences between guests in one metal were off by 0.41 eV, or 148% of their measured size. Differences between metals' self-diffusion were off by 0.50 eV, or 54% of their measured size. Most guests' measurements are of the triple product, which includes segregation, and were compared with the route's top over the guest in the perfect crystal. The median of three of our higher-energy boundaries stood for a polycrystal. Each was taken in its easiest direction, though a real polycrystal needs the harder ones too.", "clean_boundary": {"method": "r²SCAN", "crystal": "hcp", "disorientation_deg": 35.21, "energy_J_m2": 0.995, "excess_volume_A": 0.05, "work_of_separation_J_m2": 6.13, "roomiest_hole_radius_A": 1.89, "roomiest_hole_radius_in_the_bulk_A": 1.89, "repeat_in_coincidence_cells": 1, "found_by": "A search of 2,897 trials on interatomic potentials, ranked by the learned PET-MAD, varied the grains' slide, the boundary's number of atoms and its repeat, at the crystal's composition. r²SCAN relaxed the lowest candidates, and this is the lowest of those that ended soundly, or the simplest that ties with it."}, "in_the_perfect_crystal": [{"defect": "Ta on a site", "searched": {"PET-MAD": {"starts": 5, "forms": 1}, "r²SCAN": {"forms": 1}}, "forms": [{"form": "A", "Ta": {"neighbours_A": {"Ru": [2.68, 2.68, 2.68, 2.68, 2.68, 2.68, 2.74, 2.74, 2.74, 2.74, 2.74, 2.74]}, "next_atom_beyond_those_A": 3.78, "Voronoi_volume_A3": 14.0, "from_the_nearest_Ru_site_A": 0.0, "Bader_charge_e": 1.4}, "over_the_lowest_form_eV": {"r²SCAN": 0.0}}], "lowest_form_over_the_lowest_state_of_Ta_here_eV": {"r²SCAN": 0.0, "PBEsol": 0.0, "RPBE": 0.0}}, {"defect": "Ta in place of Ru, with one Ru vacancy", "searched": {"PET-MAD": {"starts": 40, "forms": 14, "paths": 50}, "r²SCAN": {"forms": 7, "paths": 3, "further_tops_looked_at": 2}}, "forms": [{"form": "A", "Ta": {"neighbours_A": {"Ru": [2.63, 2.63, 2.66, 2.66, 2.73, 2.74, 2.74, 2.75, 2.75, 2.79, 2.79]}, "next_atom_beyond_those_A": 3.68, "Voronoi_volume_A3": 15.4, "from_the_nearest_Ru_site_A": 0.13, "Bader_charge_e": 1.39}, "emptiest_Ru_site_before_it_was_emptied": {"neighbours_A": {"Ru": [2.64, 2.64, 2.64, 2.64, 2.64, 2.64, 2.7, 2.7, 2.7, 2.7, 2.7, 2.7]}, "next_atom_beyond_those_A": 3.78, "Voronoi_volume_A3": 13.5}, "nearest_atom_to_that_site_now_A": 2.51, "Ta_to_that_A": 2.51, "over_the_lowest_form_eV": {"r²SCAN": 0.0}}, {"form": "B", "Ta": {"neighbours_A": {"Ru": [2.67, 2.67, 2.68, 2.69, 2.69, 2.71, 2.71, 2.73, 2.73, 2.74, 2.75, 2.75]}, "next_atom_beyond_those_A": 3.75, "Voronoi_volume_A3": 14.1, "from_the_nearest_Ru_site_A": 0.03, "Bader_charge_e": 1.41}, "emptiest_Ru_site_before_it_was_emptied": {"neighbours_A": {"Ru": [2.64, 2.64, 2.64, 2.64, 2.64, 2.64, 2.7, 2.7, 2.7, 2.7, 2.7, 2.7]}, "next_atom_beyond_those_A": 3.78, "Voronoi_volume_A3": 13.5}, "nearest_atom_to_that_site_now_A": 2.56, "Ta_to_that_A": 5.02, "over_the_lowest_form_eV": {"r²SCAN": 0.03}}, {"form": "C", "Ta": {"neighbours_A": {"Ru": [2.64, 2.64, 2.67, 2.68, 2.68, 2.71, 2.72, 2.72, 2.77, 2.79, 2.86]}, "next_atom_beyond_those_A": 3.66, "Voronoi_volume_A3": 15.4, "from_the_nearest_Ru_site_A": 0.12, "Bader_charge_e": 1.38}, "emptiest_Ru_site_before_it_was_emptied": {"neighbours_A": {"Ru": [2.64, 2.64, 2.64, 2.64, 2.64, 2.64, 2.7, 2.7, 2.7, 2.7, 2.7, 2.7]}, "next_atom_beyond_those_A": 3.78, "Voronoi_volume_A3": 13.5}, "nearest_atom_to_that_site_now_A": 2.59, "Ta_to_that_A": 2.59, "over_the_lowest_form_eV": {"r²SCAN": 0.07}}, {"form": "D", "Ta": {"neighbours_A": {"Ru": [2.67, 2.67, 2.67, 2.67, 2.68, 2.68, 2.73, 2.73, 2.74, 2.74, 2.76, 2.76]}, "next_atom_beyond_those_A": 3.77, "Voronoi_volume_A3": 14.0, "from_the_nearest_Ru_site_A": 0.0, "Bader_charge_e": 1.42}, "emptiest_Ru_site_before_it_was_emptied": {"neighbours_A": {"Ru": [2.64, 2.64, 2.64, 2.64, 2.64, 2.64, 2.7, 2.7, 2.7, 2.7, 2.7, 2.7]}, "next_atom_beyond_those_A": 3.78, "Voronoi_volume_A3": 13.5}, "nearest_atom_to_that_site_now_A": 2.61, "Ta_to_that_A": 5.41, "over_the_lowest_form_eV": {"r²SCAN": 0.09}}, {"form": "E", "Ta": {"neighbours_A": {"Ru": [2.67, 2.67, 2.68, 2.68, 2.68, 2.68, 2.73, 2.73, 2.74, 2.74, 2.75, 2.75]}, "next_atom_beyond_those_A": 3.77, "Voronoi_volume_A3": 14.0, "from_the_nearest_Ru_site_A": 0.0, "Bader_charge_e": 1.4}, "emptiest_Ru_site_before_it_was_emptied": {"neighbours_A": {"Ru": [2.64, 2.64, 2.64, 2.64, 2.64, 2.64, 2.7, 2.7, 2.7, 2.7, 2.7, 2.7]}, "next_atom_beyond_those_A": 3.78, "Voronoi_volume_A3": 13.5}, "nearest_atom_to_that_site_now_A": 2.61, "Ta_to_that_A": 4.68, "over_the_lowest_form_eV": {"r²SCAN": 0.14}}], "lowest_form_over_the_lowest_state_of_Ta_here_eV": {"r²SCAN": 2.72, "PBEsol": 2.92, "RPBE": 2.57}, "main_hops": [{"hop": 1, "between_forms": ["C", "C"], "atoms_that_move_A": [["Ta", 2.47]], "Ta_at_the_top": {"neighbours_A": {"Ru": [2.44, 2.48, 2.48, 2.52, 2.89, 2.89, 2.89, 2.89]}, "next_atom_beyond_those_A": 3.5, "Voronoi_volume_A3": 17.3, "Bader_charge_e": 1.38}, "top_over_its_two_ends_eV": {"r²SCAN": [1.54, 1.54]}, "top_over_the_lowest_form_eV": {"r²SCAN": 1.62}}, {"hop": 2, "between_forms": ["one that isn't listed", "C"], "atoms_that_move_A": [["Ru", 2.66]], "Ru_at_the_top": {"neighbours_A": {"Ru": [2.4, 2.45, 2.45, 2.54, 2.8, 2.8, 2.86, 2.86]}, "next_atom_beyond_those_A": 3.42, "Voronoi_volume_A3": 16.8, "Bader_charge_e": 0.07}, "top_over_the_lowest_form_eV": {"r²SCAN": 2.32}}, {"hop": 3, "between_forms": ["E", "C"], "atoms_that_move_A": [["Ru", 2.64]], "Ru_at_the_top": {"neighbours_A": {"Ru": [2.39, 2.44, 2.44, 2.55, 2.81, 2.81, 2.82, 2.82]}, "next_atom_beyond_those_A": 3.47, "Voronoi_volume_A3": 16.8, "Bader_charge_e": 0.07}, "top_over_its_two_ends_eV": {"r²SCAN": [2.24, 2.3]}, "top_over_the_lowest_form_eV": {"r²SCAN": 2.37}}], "lowest_route_in_any_direction": {"hops_in_a_repeat": 6, "repeat_A": 2.7, "highest_hop": 3, "migration_barrier_eV": {"r²SCAN": 2.37, "PBEsol": 2.44, "RPBE": 2.18}}}, {"defect": "Ta as an interstitial, or on a site beside an interstitial Ru atom", "not_calculated": "The learned potential put this defect's forms, and any routes that it found, over 1 eV above another's."}], "at_the_boundary": [{"defect": "Ta on a site", "searched": {"PET-MAD": {"starts": 23, "forms": 7}, "r²SCAN": {"forms": 3}}, "forms": [{"form": "A", "Ta": {"height_A": 1.3, "neighbours_A": {"Ru": [2.59, 2.59, 2.61, 2.68, 2.68, 2.7, 2.7, 2.75, 2.78, 2.78, 2.93, 3.11, 3.32]}, "next_atom_beyond_those_A": 3.76, "Voronoi_volume_A3": 14.3, "from_the_nearest_Ru_site_A": 0.05, "Bader_charge_e": 1.4}, "over_the_lowest_form_eV": {"r²SCAN": 0.0}}, {"form": "B", "Ta": {"height_A": 0.66, "neighbours_A": {"Ru": [2.55, 2.61, 2.62, 2.66, 2.69, 2.69, 2.72, 2.74, 2.75, 2.82, 2.97, 3.07, 3.33]}, "next_atom_beyond_those_A": 3.73, "Voronoi_volume_A3": 14.3, "from_the_nearest_Ru_site_A": 0.08, "Bader_charge_e": 1.39}, "over_the_lowest_form_eV": {"r²SCAN": 0.03}}], "lowest_form_over_the_lowest_state_of_Ta_here_eV": {"r²SCAN": 0.0, "PBEsol": 0.0, "RPBE": 0.0}}, {"defect": "Ta in place of Ru, with one Ru vacancy", "searched": {"PET-MAD": {"starts": 267, "forms": 242, "paths": 637}, "r²SCAN": {"forms": 38, "paths": 29, "further_tops_looked_at": 7}}, "forms": [{"form": "A", "Ta": {"height_A": 1.23, "neighbours_A": {"Ru": [2.58, 2.61, 2.63, 2.64, 2.7, 2.75, 2.8, 2.85, 2.85, 2.94, 2.99]}, "next_atom_beyond_those_A": 3.44, "Voronoi_volume_A3": 16.2, "from_the_nearest_Ru_site_A": 0.27, "Bader_charge_e": 1.4}, "emptiest_Ru_site_before_it_was_emptied": {"height_A": 0.72, "neighbours_A": {"Ru": [2.52, 2.57, 2.61, 2.64, 2.65, 2.65, 2.66, 2.67, 2.7, 2.72, 2.99, 3.11]}, "next_atom_beyond_those_A": 3.41, "Voronoi_volume_A3": 13.7}, "nearest_atom_to_that_site_now_A": 2.31, "Ta_to_that_A": 2.31, "over_the_lowest_form_eV": {"r²SCAN": 0.0}}, {"form": "B", "Ta": {"height_A": 1.26, "neighbours_A": {"Ru": [2.56, 2.59, 2.6, 2.65, 2.68, 2.72, 2.77, 2.78, 2.81, 2.92, 2.96, 3.12, 3.2]}, "next_atom_beyond_those_A": 3.75, "Voronoi_volume_A3": 14.5, "from_the_nearest_Ru_site_A": 0.11, "Bader_charge_e": 1.41}, "emptiest_Ru_site_before_it_was_emptied": {"height_A": 1.34, "neighbours_A": {"Ru": [2.57, 2.58, 2.58, 2.63, 2.67, 2.67, 2.68, 2.69, 2.69, 2.7, 2.85, 3.11]}, "next_atom_beyond_those_A": 3.41, "Voronoi_volume_A3": 13.7}, "nearest_atom_to_that_site_now_A": 2.21, "Ta_to_that_A": 4.99, "over_the_lowest_form_eV": {"r²SCAN": 0.03}}, {"form": "C", "Ta": {"height_A": 0.67, "neighbours_A": {"Ru": [2.55, 2.62, 2.63, 2.64, 2.7, 2.71, 2.72, 2.74, 2.78, 2.83, 2.99, 3.11, 3.32]}, "next_atom_beyond_those_A": 3.69, "Voronoi_volume_A3": 14.4, "from_the_nearest_Ru_site_A": 0.07, "Bader_charge_e": 1.41}, "emptiest_Ru_site_before_it_was_emptied": {"height_A": 0.72, "neighbours_A": {"Ru": [2.52, 2.57, 2.61, 2.64, 2.65, 2.65, 2.66, 2.67, 2.7, 2.72, 2.99, 3.11]}, "next_atom_beyond_those_A": 3.41, "Voronoi_volume_A3": 13.7}, "nearest_atom_to_that_site_now_A": 2.34, "Ta_to_that_A": 5.04, "over_the_lowest_form_eV": {"r²SCAN": 0.07}}, {"form": "D", "Ta": {"height_A": 0.03, "neighbours_A": {"Ru": [2.55, 2.59, 2.61, 2.68, 2.7, 2.74, 2.75, 2.77, 2.78, 2.89, 2.98]}, "next_atom_beyond_those_A": 3.49, "Voronoi_volume_A3": 15.3, "from_the_nearest_Ru_site_A": 0.13, "Bader_charge_e": 1.37}, "emptiest_Ru_site_before_it_was_emptied": {"height_A": 0.72, "neighbours_A": {"Ru": [2.52, 2.57, 2.61, 2.64, 2.65, 2.65, 2.66, 2.67, 2.7, 2.72, 2.99, 3.11]}, "next_atom_beyond_those_A": 3.41, "Voronoi_volume_A3": 13.7}, "nearest_atom_to_that_site_now_A": 2.48, "Ta_to_that_A": 2.53, "over_the_lowest_form_eV": {"r²SCAN": 0.28}}, {"form": "E", "Ta": {"height_A": 0.63, "neighbours_A": {"Ru": [2.52, 2.59, 2.64, 2.69, 2.69, 2.72, 2.81, 2.82, 2.82, 2.9, 2.97]}, "next_atom_beyond_those_A": 3.45, "Voronoi_volume_A3": 15.6, "from_the_nearest_Ru_site_A": 0.18, "Bader_charge_e": 1.38}, "emptiest_Ru_site_before_it_was_emptied": {"height_A": 0.0, "neighbours_A": {"Ru": [2.58, 2.58, 2.61, 2.61, 2.65, 2.65, 2.71, 2.71, 2.78, 2.78, 2.85, 2.85]}, "next_atom_beyond_those_A": 3.63, "Voronoi_volume_A3": 13.7}, "nearest_atom_to_that_site_now_A": 2.4, "Ta_to_that_A": 2.49, "over_the_lowest_form_eV": {"r²SCAN": 0.34}}, {"form": "F", "Ta": {"height_A": 1.92, "neighbours_A": {"Ru": [2.63, 2.66, 2.67, 2.68, 2.69, 2.69, 2.72, 2.73, 2.75, 2.75, 2.79, 2.82]}, "next_atom_beyond_those_A": 3.71, "Voronoi_volume_A3": 14.1, "from_the_nearest_Ru_site_A": 0.05, "Bader_charge_e": 1.39}, "emptiest_Ru_site_before_it_was_emptied": {"height_A": 1.34, "neighbours_A": {"Ru": [2.57, 2.58, 2.58, 2.63, 2.67, 2.67, 2.68, 2.69, 2.69, 2.7, 2.85, 3.11]}, "next_atom_beyond_those_A": 3.41, "Voronoi_volume_A3": 13.7}, "nearest_atom_to_that_site_now_A": 2.31, "Ta_to_that_A": 5.42, "over_the_lowest_form_eV": {"r²SCAN": 0.42}}, {"form": "G", "Ta": {"height_A": 1.94, "neighbours_A": {"Ru": [2.63, 2.66, 2.67, 2.67, 2.67, 2.69, 2.71, 2.71, 2.74, 2.76, 2.87, 2.87]}, "next_atom_beyond_those_A": 3.75, "Voronoi_volume_A3": 14.1, "from_the_nearest_Ru_site_A": 0.03, "Bader_charge_e": 1.37}, "emptiest_Ru_site_before_it_was_emptied": {"height_A": 0.0, "neighbours_A": {"Ru": [2.58, 2.58, 2.61, 2.61, 2.65, 2.65, 2.71, 2.71, 2.78, 2.78, 2.85, 2.85]}, "next_atom_beyond_those_A": 3.63, "Voronoi_volume_A3": 13.7}, "nearest_atom_to_that_site_now_A": 2.47, "Ta_to_that_A": 3.6, "over_the_lowest_form_eV": {"r²SCAN": 0.57}}], "lowest_form_over_the_lowest_state_of_Ta_here_eV": {"r²SCAN": 1.66, "PBEsol": 1.82, "RPBE": 1.58}, "main_hops": [{"hop": 1, "between_forms": ["D", "E"], "atoms_that_move_A": [["Ta", 2.36]], "Ta_at_the_top": {"height_A": 0.3, "neighbours_A": {"Ru": [2.41, 2.49, 2.51, 2.51]}, "next_atom_beyond_those_A": 2.88, "Voronoi_volume_A3": 17.3, "Bader_charge_e": 1.37}, "top_over_its_two_ends_eV": {"r²SCAN": [1.12, 1.06]}, "top_over_the_lowest_form_eV": {"r²SCAN": 1.4}}, {"hop": 2, "between_forms": ["one that isn't listed", "one that isn't listed"], "atoms_that_move_A": [["Ru", 2.31]], "Ru_at_the_top": {"height_A": 0.67, "neighbours_A": {"Ru": [2.53, 2.54, 2.57, 2.6, 2.76, 2.87, 2.88, 2.94, 3.15]}, "next_atom_beyond_those_A": 3.2, "Voronoi_volume_A3": 17.2, "Bader_charge_e": 0.07}, "top_over_the_lowest_form_eV": {"r²SCAN": 1.53}}, {"hop": 3, "between_forms": ["one that isn't listed", "one that isn't listed"], "atoms_that_move_A": [["Ru", 2.47]], "Ru_at_the_top": {"height_A": 1.43, "neighbours_A": {"Ru": [2.47, 2.49, 2.56, 2.61, 2.8, 2.84, 2.92, 3.03], "Ta": [2.92]}, "next_atom_beyond_those_A": 3.24, "Voronoi_volume_A3": 16.9, "Bader_charge_e": -0.03}, "top_over_the_lowest_form_eV": {"r²SCAN": 1.54}}, {"hop": 4, "between_forms": ["G", "F"], "atoms_that_move_A": [["Ru", 2.36]], "Ru_at_the_top": {"height_A": 0.73, "neighbours_A": {"Ru": [2.51, 2.53, 2.57, 2.58, 2.72, 2.83, 2.85, 2.91]}, "next_atom_beyond_those_A": 3.18, "Voronoi_volume_A3": 17.0, "Bader_charge_e": 0.08}, "top_over_its_two_ends_eV": {"r²SCAN": [1.05, 1.2]}, "top_over_the_lowest_form_eV": {"r²SCAN": 1.61}}], "lowest_route_along_[1-100]": {"hops_in_a_repeat": 28, "repeat_A": {"[1-100]": 7.03, "[11-2-6]": 4.47}, "highest_hop": 4, "migration_barrier_eV": {"r²SCAN": 1.61, "PBEsol": 1.65, "RPBE": 1.46}}, "lowest_route_along_[11-2-6]": {"hops_in_a_repeat": 28, "repeat_A": {"[1-100]": 7.03, "[11-2-6]": 4.47}, "highest_hop": 4, "migration_barrier_eV": {"r²SCAN": 1.61, "PBEsol": 1.65, "RPBE": 1.46}}}, {"defect": "Ta as an interstitial, or on a site beside an interstitial Ru atom", "not_calculated": "The learned potential put this defect's forms, and any routes that it found, over 1 eV above another's."}], "result": {"in the perfect crystal": {"carried_in_r²SCAN_by": "Ta in place of Ru, with one Ru vacancy", "activation_energy_eV": {"r²SCAN": 5.1, "PBEsol": 5.36, "RPBE": 4.74}}, "along [1-100]": {"carried_in_r²SCAN_by": "Ta in place of Ru, with one Ru vacancy", "activation_energy_eV": {"r²SCAN": 3.27, "PBEsol": 3.47, "RPBE": 3.04}}, "along [11-2-6]": {"carried_in_r²SCAN_by": "Ta in place of Ru, with one Ru vacancy", "activation_energy_eV": {"r²SCAN": 3.27, "PBEsol": 3.47, "RPBE": 3.04}}, "segregation_energy_eV_negative_if_bound": {"r²SCAN": -0.34, "PBEsol": -0.34, "RPBE": -0.3}, "easiest_top_over_the_lowest_state_in_the_perfect_crystal_eV": {"r²SCAN": 2.94, "PBEsol": 3.13, "RPBE": 2.74}, "easiest_direction_less_the_perfect_crystal_eV": {"r²SCAN": -1.82, "PBEsol": -1.89, "RPBE": -1.7}, "agreement": "The methods agree on the sign. In r²SCAN, PBEsol and RPBE the activation energy is lower along the boundary. They span 0.19 eV, or 10% of the largest.", "with_the_segregation_energy_counted": {"about": "That difference plus the segregation energy is the change in the activation energy of the flux of Ta, while it's dilute and in equilibrium with the perfect crystal. A strongly bound one soon fills its sites, and then gains less.", "easiest_direction_less_the_perfect_crystal_eV": {"r²SCAN": -2.16, "PBEsol": -2.23, "RPBE": -2.01}, "agreement": "The methods agree on the sign. In r²SCAN, PBEsol and RPBE that flux has a lower activation energy along the boundary. They span 0.22 eV, or 10% of the largest."}, "log10_rates": {"about": "The common logarithm of (kT/h) exp(−E/kT), per second, with that activation energy as E. The prefactor is assumed, and entropies and correlation are left out, so it may be off by a few powers of ten.", "at_100_C": {"easiest direction": {"r²SCAN": -31.3, "PBEsol": -34.0, "RPBE": -28.2, "spread": 5.8}, "perfect crystal": {"r²SCAN": -56.0, "PBEsol": -59.5, "RPBE": -51.1, "spread": 8.4}}, "at_400_C": {"easiest direction": {"r²SCAN": -11.3, "PBEsol": -12.8, "RPBE": -9.6, "spread": 3.2}, "perfect crystal": {"r²SCAN": -25.0, "PBEsol": -27.0, "RPBE": -22.3, "spread": 4.7}}}}, "structures": {"of": "Ta in place of Ru, with one Ru vacancy, at the boundary, relaxed in r²SCAN", "cell_A": [[9.3673, 0.0, 0.0], [-4.6836, 8.9433, 0.0], [0.0, 0.0, 25.8807]], "boundary_at_z_A": 12.94, "symbols": "Ru Ru Ru Ru Ru Ru Ru Ru Ru Ru Ru Ru Ru Ru Ru Ru Ru Ru Ru Ru Ru Ru Ru Ru Ru Ru Ru Ru Ru Ru Ru Ru Ru Ru Ru Ru Ru Ru Ru Ru Ru Ru Ru Ru Ru Ru Ru Ru Ru Ru Ru Ru Ru Ru Ru Ru Ru Ru Ru Ru Ru Ru Ru Ru Ru Ru Ru Ru Ru Ru Ru Ru Ru Ru Ru Ru Ru Ru Ru Ru Ru Ru Ru Ru Ru Ru Ru Ru Ru Ru Ru Ru Ru Ru Ru Ru Ru Ru Ru Ru Ru Ru Ru Ru Ru Ru Ru Ru Ru Ru Ru Ru Ru Ru Ru Ru Ru Ru Ru Ru Ru Ru Ru Ru Ru Ru Ru Ru Ru Ru Ru Ru Ru Ru Ru Ru Ru Ru Ru Ru Ru Ru Ru Ru Ru Ru Ru Ru Ru Ru Ru Ru Ru Ru Ru Ru Ru Ru Ta", "lowest_form_A": [[2.34, 2.52, 0.0], [1.03, 0.38, 0.72], [0.16, 2.82, 1.34], [3.35, 0.81, 1.94], [1.33, 0.81, 23.94], [-0.16, 2.82, 24.54], [3.65, 0.38, 25.16], [0.0, 6.99, 0.0], [-1.31, 4.85, 0.72], [-2.18, 7.29, 1.34], [1.01, 5.28, 1.94], [-1.01, 5.28, 23.94], [-2.5, 7.29, 24.54], [1.31, 4.85, 25.16], [7.02, 2.52, 0.0], [5.72, 0.38, 0.72], [4.84, 2.82, 1.34], [8.03, 0.81, 1.94], [6.02, 0.81, 23.94], [4.53, 2.82, 24.54], [8.33, 0.38, 25.16], [4.68, 6.99, 0.0], [3.38, 4.85, 0.72], [2.5, 7.29, 1.34], [5.69, 5.28, 1.94], [3.68, 5.28, 23.94], [2.18, 7.29, 24.54], [5.99, 4.85, 25.16], [2.49, 3.22, 2.61], [0.97, 1.2, 3.25], [0.18, 3.65, 3.89], [3.3, 1.62, 4.54], [2.52, 4.06, 5.19], [0.96, 2.03, 5.84], [2.51, -0.01, 6.47], [3.3, 2.43, 7.11], [0.16, 0.41, 7.76], [0.96, 2.83, 8.43], [2.5, 0.79, 9.04], [-1.38, 3.27, 9.7], [0.12, 1.23, 10.36], [0.98, 3.65, 11.01], [-1.34, 4.13, 12.23], [-0.06, 1.99, 12.98], [1.34, 4.09, 13.64], [2.2, 1.65, 14.31], [-0.99, 3.66, 14.89], [-0.15, 1.23, 15.52], [1.37, 3.29, 16.19], [2.17, 0.82, 16.84], [-0.96, 2.85, 17.47], [-0.17, 0.41, 18.12], [1.38, 2.44, 18.77], [2.17, 0.0, 19.4], [-0.96, 2.04, 20.04], [2.16, 4.07, 20.69], [1.38, 1.62, 21.34], [-0.18, 3.65, 21.99], [3.72, 1.2, 22.63], [2.19, 3.23, 23.27], [0.15, 7.7, 2.61], [-1.38, 5.67, 3.25], [-2.16, 8.12, 3.89], [0.96, 6.09, 4.54], [0.17, 8.53, 5.19], [-1.38, 6.5, 5.83], [0.17, 4.46, 6.48], [0.96, 6.89, 7.11], [-2.17, 4.86, 7.76], [-1.39, 7.31, 8.4], [0.17, 5.28, 9.06], [-3.73, 7.74, 9.71], [-2.2, 5.7, 10.33], [-1.35, 8.09, 10.98], [0.17, 6.09, 11.64], [-2.39, 6.49, 12.9], [-1.0, 8.55, 13.68], [-0.15, 6.11, 14.28], [-3.31, 8.15, 14.89], [-2.48, 5.72, 15.53], [-0.94, 7.74, 16.19], [-0.17, 5.29, 16.83], [-3.29, 7.33, 17.45], [-2.52, 4.88, 18.12], [-0.96, 6.91, 18.77], [-0.17, 4.47, 19.41], [-3.3, 6.51, 20.05], [-0.18, 8.54, 20.69], [-0.96, 6.1, 21.34], [-2.52, 8.13, 21.99], [1.37, 5.67, 22.63], [-0.15, 7.7, 23.27], [7.18, 3.22, 2.61], [5.65, 1.2, 3.25], [4.86, 3.65, 3.89], [7.98, 1.62, 4.54], [7.2, 4.06, 5.19], [5.64, 2.03, 5.84], [7.19, -0.01, 6.46], [7.98, 2.43, 7.11], [4.86, 0.41, 7.76], [5.63, 2.85, 8.41], [7.18, 0.81, 9.04], [3.3, 3.24, 9.71], [4.85, 1.24, 10.33], [5.68, 3.65, 11.02], [7.18, 1.64, 11.6], [3.42, 4.14, 12.2], [4.65, 1.97, 12.94], [5.99, 4.09, 13.66], [6.9, 1.63, 14.25], [3.69, 3.67, 14.89], [4.54, 1.24, 15.54], [6.07, 3.27, 16.18], [6.85, 0.82, 16.82], [3.73, 2.85, 17.48], [4.52, 0.41, 18.13], [6.07, 2.44, 18.77], [6.86, 0.0, 19.41], [3.72, 2.04, 20.04], [6.85, 4.07, 20.69], [6.06, 1.62, 21.34], [4.5, 3.65, 21.99], [8.4, 1.2, 22.63], [6.87, 3.23, 23.27], [4.83, 7.7, 2.61], [3.31, 5.67, 3.25], [2.52, 8.12, 3.89], [5.64, 6.09, 4.54], [4.86, 8.53, 5.2], [3.3, 6.5, 5.83], [4.85, 4.47, 6.48], [5.64, 6.91, 7.14], [2.51, 4.87, 7.75], [3.29, 7.31, 8.4], [4.85, 5.3, 9.07], [0.96, 7.72, 9.71], [2.48, 5.67, 10.32], [3.28, 8.12, 10.95], [4.82, 6.21, 11.68], [0.99, 8.56, 12.2], [2.37, 6.44, 12.92], [3.76, 8.54, 13.55], [4.56, 6.15, 14.29], [1.4, 8.14, 14.85], [2.19, 5.72, 15.53], [3.73, 7.74, 16.18], [4.51, 5.29, 16.82], [1.39, 7.33, 17.47], [2.17, 4.88, 18.12], [3.73, 6.91, 18.76], [4.51, 4.47, 19.4], [1.38, 6.51, 20.04], [4.51, 8.54, 20.69], [3.72, 6.1, 21.34], [2.16, 8.12, 21.99], [6.06, 5.67, 22.63], [4.53, 7.7, 23.27], [2.37, 1.44, 11.71]], "top_of_the_easiest_route_A": [[2.34, 2.52, 0.0], [1.03, 0.38, 0.72], [0.16, 2.82, 1.34], [3.35, 0.81, 1.94], [1.33, 0.81, 23.94], [-0.16, 2.82, 24.54], [3.65, 0.38, 25.16], [0.0, 6.99, 0.0], [-1.31, 4.85, 0.72], [-2.18, 7.29, 1.34], [1.01, 5.28, 1.94], [-1.01, 5.28, 23.94], [-2.5, 7.29, 24.54], [1.31, 4.85, 25.16], [7.02, 2.52, 0.0], [5.72, 0.38, 0.72], [4.84, 2.82, 1.34], [8.03, 0.81, 1.94], [6.02, 0.81, 23.94], [4.53, 2.82, 24.54], [8.33, 0.38, 25.16], [4.68, 6.99, 0.0], [3.38, 4.85, 0.72], [2.5, 7.29, 1.34], [5.69, 5.28, 1.94], [3.68, 5.28, 23.94], [2.18, 7.29, 24.54], [5.99, 4.85, 25.16], [2.5, 3.22, 2.61], [0.98, 1.19, 3.25], [0.2, 3.64, 3.88], [3.33, 1.6, 4.54], [2.54, 4.04, 5.19], [0.99, 2.0, 5.82], [2.55, -0.02, 6.47], [3.34, 2.41, 7.12], [0.21, 0.37, 7.75], [1.01, 2.8, 8.39], [2.57, 0.78, 9.06], [-1.36, 3.2, 9.7], [0.19, 1.16, 10.34], [2.54, 1.55, 11.65], [-1.37, 4.04, 12.29], [0.07, 2.0, 12.95], [1.36, 4.28, 13.66], [2.14, 1.72, 14.32], [-0.96, 3.72, 14.91], [-0.18, 1.25, 15.53], [1.3, 3.31, 16.22], [2.11, 0.84, 16.8], [-1.0, 2.88, 17.47], [-0.22, 0.43, 18.1], [1.34, 2.46, 18.77], [2.13, 0.03, 19.41], [-0.99, 2.06, 20.04], [2.13, 4.08, 20.7], [1.36, 1.64, 21.34], [-0.2, 3.67, 21.99], [3.7, 1.21, 22.63], [2.18, 3.24, 23.27], [0.16, 7.69, 2.61], [-1.36, 5.66, 3.25], [-2.14, 8.11, 3.89], [0.98, 6.07, 4.54], [0.2, 8.51, 5.19], [-1.35, 6.48, 5.83], [0.21, 4.44, 6.48], [1.01, 6.89, 7.11], [-2.12, 4.84, 7.75], [-1.34, 7.3, 8.4], [0.22, 5.26, 9.03], [-3.66, 7.68, 9.68], [-2.08, 5.66, 10.36], [-1.32, 8.1, 10.97], [0.2, 6.08, 11.68], [-3.64, 8.53, 12.26], [-2.2, 6.48, 12.87], [-1.08, 8.67, 13.63], [-0.23, 6.18, 14.33], [-3.41, 8.12, 14.84], [-2.53, 5.75, 15.54], [-1.02, 7.81, 16.18], [-0.24, 5.34, 16.84], [-3.34, 7.34, 17.46], [-2.56, 4.92, 18.14], [-1.0, 6.95, 18.78], [-0.21, 4.5, 19.42], [-3.34, 6.53, 20.05], [-0.2, 8.56, 20.69], [-0.98, 6.11, 21.34], [-2.54, 8.14, 21.99], [1.36, 5.68, 22.64], [-0.16, 7.7, 23.27], [7.18, 3.22, 2.61], [5.66, 1.19, 3.25], [4.88, 3.64, 3.89], [8.01, 1.6, 4.54], [7.23, 4.04, 5.2], [5.68, 2.0, 5.83], [7.23, -0.03, 6.48], [8.02, 2.4, 7.12], [4.9, 0.36, 7.76], [5.68, 2.79, 8.4], [7.25, 0.75, 9.07], [3.36, 3.2, 9.69], [4.9, 1.16, 10.37], [5.75, 3.61, 10.98], [7.22, 1.56, 11.64], [3.48, 4.04, 12.24], [4.8, 1.97, 12.9], [5.7, 4.42, 13.58], [6.85, 1.82, 14.29], [3.62, 3.75, 14.88], [4.52, 1.29, 15.54], [6.02, 3.34, 16.2], [6.82, 0.86, 16.81], [3.68, 2.88, 17.47], [4.46, 0.45, 18.12], [6.03, 2.47, 18.76], [6.82, 0.03, 19.41], [3.69, 2.06, 20.04], [6.82, 4.08, 20.69], [6.04, 1.64, 21.34], [4.48, 3.67, 21.99], [8.39, 1.21, 22.63], [6.86, 3.24, 23.27], [4.84, 7.69, 2.61], [3.32, 5.66, 3.25], [2.54, 8.11, 3.89], [5.67, 6.08, 4.54], [4.88, 8.51, 5.19], [3.33, 6.47, 5.84], [4.89, 4.44, 6.47], [5.68, 6.87, 7.11], [2.56, 4.85, 7.8], [3.35, 7.29, 8.39], [4.92, 5.24, 9.05], [1.01, 7.66, 9.72], [2.58, 5.67, 10.33], [3.38, 8.05, 11.06], [4.96, 6.04, 11.56], [1.1, 8.46, 12.28], [3.51, 8.71, 13.58], [3.48, 6.18, 13.67], [1.32, 8.18, 14.88], [2.06, 5.75, 15.69], [3.67, 7.75, 16.11], [4.46, 5.33, 16.83], [1.33, 7.38, 17.52], [2.12, 4.91, 18.14], [3.68, 6.95, 18.77], [4.47, 4.51, 19.38], [1.35, 6.53, 20.06], [4.48, 8.56, 20.69], [3.7, 6.11, 21.34], [2.14, 8.14, 21.99], [6.04, 5.68, 22.63], [4.52, 7.71, 23.27], [1.0, 3.63, 11.02]]}, "run_times": ["search for forms and paths on the learned potential PET-MAD, 15 runs (95 to 160 atoms): 1 to 4,770 s each on 8 vCPUs (AMD EPYC, Intel Xeon).", "search for forms and paths on the learned potential PET-MAD, 2 runs (159 to 161 atoms): 2,611 to 6,602 s each on 16 vCPUs (AMD EPYC, Intel Xeon).", "r²SCAN relaxations of forms, paths and saddles in the DFT code, 76 runs (159 to 160 atoms): 154 to 2,613 s each on 16 vCPUs (AMD EPYC, Intel Xeon).", "r²SCAN single point, with a search for lower electronic states, in the DFT code, 14 runs (159 to 160 atoms): 58 to 80 s each on one H100.", "PBEsol stresses of the perfect crystal, for its lattice, in the DFT code (2 atoms): 13 s on 16 vCPUs (AMD EPYC).", "PBEsol single point, with a search for lower electronic states, in the DFT code, 5 runs (159 to 160 atoms): 26 to 32 s each on one H100.", "RPBE stresses of the perfect crystal, for its lattice, in the DFT code (2 atoms): 13 s on 16 vCPUs (AMD EPYC).", "RPBE single point, with a search for lower electronic states, in the DFT code, 6 runs (159 to 160 atoms): 27 to 33 s each on one H100.", "PBEsol single point, with a search for lower electronic states, in the DFT code (160 atoms): 29 s on one H200.", "r²SCAN relaxations of forms, paths and saddles in the DFT code, 8 runs (95 to 96 atoms): 179 to 795 s each on 8 vCPUs (AMD EPYC).", "r²SCAN single point, with a search for lower electronic states, in the DFT code, 10 runs (95 to 96 atoms): 510 to 956 s each on 8 vCPUs (AMD EPYC).", "PBEsol single point, with a search for lower electronic states, in the DFT code, 6 runs (95 to 96 atoms): 238 to 332 s each on 8 vCPUs (AMD EPYC).", "RPBE single point, with a search for lower electronic states, in the DFT code, 6 runs (95 to 96 atoms): 251 to 318 s each on 8 vCPUs (AMD EPYC)."]}